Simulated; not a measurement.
{"series": "Diffusion of B along grain boundaries of Cu (fcc)", "what_changes": "the boundary", "about": "These values are gathered from the members' own records, and the series may have further members that aren't given here. A pair of members is compared in the methods that have both. The methods disagree on it if two put it in opposite orders, each by more than any stated margin, and it's otherwise too close to tell if one is within that margin. Signs are counted likewise. A percentage is null where the mean size is within the margin. Agreement between methods doesn't show that they're right.", "quantities": [{"quantity": "activation energy in the easiest direction, in eV", "methods_and_checks": ["r²SCAN forms and saddles in the DFT code, from a learned potential's search, with the other methods as single points on those structures, scaled to their own lattices. They're at 0 K, with one defect in a small periodic cell. Each activation energy counts from the lowest state in its own cell, so a boundary that binds the mover can have a higher one than the crystal and still carry more. H, B, C, N and O were made to travel only as interstitials. This sort missed its lab check, of activation energies in metals. Differences between guests in one metal were off by 0.41 eV, or 148% of their measured size. Differences between metals' self-diffusion were off by 0.50 eV, or 54% of their measured size. Most guests' measurements are of the triple product, which includes segregation, and were compared with the route's top over the guest in the perfect crystal. The median of three of our higher-energy boundaries stood for a polycrystal. Each was taken in its easiest direction, though a real polycrystal needs the harder ones too."], "members": [{"member": "Σ3 (111)[1-10] symmetric tilt boundary", "r²SCAN": 0.73, "PBEsol": 0.75, "RPBE": 0.69}, {"member": "Σ11 (113)[1-10] symmetric tilt boundary", "r²SCAN": 1.7, "PBEsol": 1.75, "RPBE": 1.48}, {"member": "Σ3 (112)[1-10] symmetric tilt boundary", "note": "For B as an interstitial, at the boundary: in this narrow cell it can travel through its periodic image, by a closed row of displaced atoms or by leaving a part of itself behind, which is no lone defect's route. Such forms, and the hops whose proposed paths do so, were set aside. ", "r²SCAN": 0.65, "PBEsol": 0.67, "RPBE": 0.6}, {"member": "Σ5 (310)[001] symmetric tilt boundary", "r²SCAN": 1.07, "PBEsol": 1.09, "RPBE": 0.96}, {"member": "Σ5 (210)[001] symmetric tilt boundary", "r²SCAN": 1.02, "PBEsol": 1.07, "RPBE": 0.83}], "agreement": {"margin": 0.05, "all methods": {"on_each_member's_sign": {"agree": 5, "disagree": 0}, "on_each_pair's_order": {"agree": 9, "disagree": 0, "too_close_to_tell": 1}}, "PBEsol against r²SCAN": {"on_each_member's_sign": {"agree": 5, "disagree": 0}, "on_each_pair's_order": {"agree": 9, "disagree": 0, "too_close_to_tell": 1}, "mean_difference": 0.032, "mean_absolute_difference_as_percent_of_the_mean_size": 3.1, "mean_absolute_difference_in_changes_between_members_as_percent_of_their_mean_size": 3.7}, "RPBE against r²SCAN": {"on_each_member's_sign": {"agree": 5, "disagree": 0}, "on_each_pair's_order": {"agree": 9, "disagree": 0, "too_close_to_tell": 1}, "mean_difference": -0.122, "mean_absolute_difference_as_percent_of_the_mean_size": 11.8, "mean_absolute_difference_in_changes_between_members_as_percent_of_their_mean_size": 20.5}}}, {"quantity": "segregation energy of the lowest state, in eV (negative where it's bound)", "methods_and_checks": ["r²SCAN forms and saddles in the DFT code, from a learned potential's search, with the other methods as single points on those structures, scaled to their own lattices. They're at 0 K, with one defect in a small periodic cell. Each activation energy counts from the lowest state in its own cell, so a boundary that binds the mover can have a higher one than the crystal and still carry more. H, B, C, N and O were made to travel only as interstitials. This sort missed its lab check, of activation energies in metals. Differences between guests in one metal were off by 0.41 eV, or 148% of their measured size. Differences between metals' self-diffusion were off by 0.50 eV, or 54% of their measured size. Most guests' measurements are of the triple product, which includes segregation, and were compared with the route's top over the guest in the perfect crystal. The median of three of our higher-energy boundaries stood for a polycrystal. Each was taken in its easiest direction, though a real polycrystal needs the harder ones too."], "members": [{"member": "Σ3 (111)[1-10] symmetric tilt boundary", "r²SCAN": 0.01, "PBEsol": 0.0, "RPBE": 0.01}, {"member": "Σ11 (113)[1-10] symmetric tilt boundary", "r²SCAN": -1.19, "PBEsol": -1.23, "RPBE": -0.96}, {"member": "Σ3 (112)[1-10] symmetric tilt boundary", "note": "For B as an interstitial, at the boundary: in this narrow cell it can travel through its periodic image, by a closed row of displaced atoms or by leaving a part of itself behind, which is no lone defect's route. Such forms, and the hops whose proposed paths do so, were set aside. ", "r²SCAN": -1.08, "PBEsol": -1.11, "RPBE": -0.88}, {"member": "Σ5 (310)[001] symmetric tilt boundary", "r²SCAN": -1.65, "PBEsol": -1.72, "RPBE": -1.3}, {"member": "Σ5 (210)[001] symmetric tilt boundary", "r²SCAN": -1.61, "PBEsol": -1.68, "RPBE": -1.25}], "agreement": {"margin": 0.05, "all methods": {"on_each_member's_sign": {"agree": 4, "disagree": 0, "too_close_to_tell": 1}, "on_each_pair's_order": {"agree": 9, "disagree": 0, "too_close_to_tell": 1}}, "PBEsol against r²SCAN": {"on_each_member's_sign": {"agree": 4, "disagree": 0, "too_close_to_tell": 1}, "on_each_pair's_order": {"agree": 9, "disagree": 0, "too_close_to_tell": 1}, "mean_difference": -0.044, "mean_absolute_difference_as_percent_of_the_mean_size": 4.0, "mean_absolute_difference_in_changes_between_members_as_percent_of_their_mean_size": 4.2}, "RPBE against r²SCAN": {"on_each_member's_sign": {"agree": 4, "disagree": 0, "too_close_to_tell": 1}, "on_each_pair's_order": {"agree": 9, "disagree": 0, "too_close_to_tell": 1}, "mean_difference": 0.228, "mean_absolute_difference_as_percent_of_the_mean_size": 20.6, "mean_absolute_difference_in_changes_between_members_as_percent_of_their_mean_size": 22.6}}}, {"quantity": "activation energy in the easiest direction less the perfect crystal's, in eV", "methods_and_checks": ["r²SCAN forms and saddles in the DFT code, from a learned potential's search, with the other methods as single points on those structures, scaled to their own lattices. They're at 0 K, with one defect in a small periodic cell. Each activation energy counts from the lowest state in its own cell, so a boundary that binds the mover can have a higher one than the crystal and still carry more. H, B, C, N and O were made to travel only as interstitials. This sort missed its lab check, of activation energies in metals. Differences between guests in one metal were off by 0.41 eV, or 148% of their measured size. Differences between metals' self-diffusion were off by 0.50 eV, or 54% of their measured size. Most guests' measurements are of the triple product, which includes segregation, and were compared with the route's top over the guest in the perfect crystal. The median of three of our higher-energy boundaries stood for a polycrystal. Each was taken in its easiest direction, though a real polycrystal needs the harder ones too."], "members": [{"member": "Σ3 (111)[1-10] symmetric tilt boundary", "r²SCAN": -0.23, "PBEsol": -0.23, "RPBE": -0.19}, {"member": "Σ11 (113)[1-10] symmetric tilt boundary", "r²SCAN": 0.74, "PBEsol": 0.77, "RPBE": 0.6}, {"member": "Σ3 (112)[1-10] symmetric tilt boundary", "note": "For B as an interstitial, at the boundary: in this narrow cell it can travel through its periodic image, by a closed row of displaced atoms or by leaving a part of itself behind, which is no lone defect's route. Such forms, and the hops whose proposed paths do so, were set aside. ", "r²SCAN": -0.31, "PBEsol": -0.31, "RPBE": -0.28}, {"member": "Σ5 (310)[001] symmetric tilt boundary", "r²SCAN": 0.11, "PBEsol": 0.11, "RPBE": 0.08}, {"member": "Σ5 (210)[001] symmetric tilt boundary", "r²SCAN": 0.06, "PBEsol": 0.09, "RPBE": -0.05}], "agreement": {"margin": 0.05, "all methods": {"on_each_member's_sign": {"agree": 4, "disagree": 0, "too_close_to_tell": 1}, "on_each_pair's_order": {"agree": 9, "disagree": 0, "too_close_to_tell": 1}}, "PBEsol against r²SCAN": {"on_each_member's_sign": {"agree": 5, "disagree": 0}, "on_each_pair's_order": {"agree": 9, "disagree": 0, "too_close_to_tell": 1}, "mean_difference": 0.012, "mean_absolute_difference_as_percent_of_the_mean_size": 4.1, "mean_absolute_difference_in_changes_between_members_as_percent_of_their_mean_size": 3.7}, "RPBE against r²SCAN": {"on_each_member's_sign": {"agree": 4, "disagree": 0, "too_close_to_tell": 1}, "on_each_pair's_order": {"agree": 9, "disagree": 0, "too_close_to_tell": 1}, "mean_difference": -0.042, "mean_absolute_difference_as_percent_of_the_mean_size": 24.1, "mean_absolute_difference_in_changes_between_members_as_percent_of_their_mean_size": 20.5}}}, {"quantity": "activation energy of that mover's dilute flux in the easiest direction less the perfect crystal's, in eV (with the segregation energy counted)", "methods_and_checks": ["r²SCAN forms and saddles in the DFT code, from a learned potential's search, with the other methods as single points on those structures, scaled to their own lattices. They're at 0 K, with one defect in a small periodic cell. Each activation energy counts from the lowest state in its own cell, so a boundary that binds the mover can have a higher one than the crystal and still carry more. H, B, C, N and O were made to travel only as interstitials. This sort missed its lab check, of activation energies in metals. Differences between guests in one metal were off by 0.41 eV, or 148% of their measured size. Differences between metals' self-diffusion were off by 0.50 eV, or 54% of their measured size. Most guests' measurements are of the triple product, which includes segregation, and were compared with the route's top over the guest in the perfect crystal. The median of three of our higher-energy boundaries stood for a polycrystal. Each was taken in its easiest direction, though a real polycrystal needs the harder ones too."], "members": [{"member": "Σ3 (111)[1-10] symmetric tilt boundary"}, {"member": "Σ11 (113)[1-10] symmetric tilt boundary", "r²SCAN": -0.45, "PBEsol": -0.46, "RPBE": -0.36}, {"member": "Σ3 (112)[1-10] symmetric tilt boundary", "note": "For B as an interstitial, at the boundary: in this narrow cell it can travel through its periodic image, by a closed row of displaced atoms or by leaving a part of itself behind, which is no lone defect's route. Such forms, and the hops whose proposed paths do so, were set aside. ", "r²SCAN": -1.39, "PBEsol": -1.42, "RPBE": -1.16}, {"member": "Σ5 (310)[001] symmetric tilt boundary", "r²SCAN": -1.54, "PBEsol": -1.61, "RPBE": -1.22}, {"member": "Σ5 (210)[001] symmetric tilt boundary", "r²SCAN": -1.55, "PBEsol": -1.59, "RPBE": -1.3}]}]}